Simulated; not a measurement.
{"material": "Im-3m Ta(110) on R-3m KPrTe₂(10-14)", "family": "metals on semiconductors and insulators", "design": {"substrate": "KPrTe2", "film": "Ta", "fit": 1}, "method": "One abrupt interface between two stoichiometric slabs in vacuum, at 0 K, with the film strained to the substrate. Indices are on the axes of each space group's standard setting. Each crystal was relaxed beforehand in r²SCAN+rVV10 in VASP. The learned potential PET-MAD ranked its faces and endings, and with D3 chose the arrangement, and but for magnetic metals and some other magnets set the film's thinning and inner displacements and each slab's far face, which DFT holds as they are. r²SCAN+rVV10 in our DFT code (PAW, 480 eV, dipole correction) relaxed up to 6 Å on each side of the interface, and the same atoms of each slab alone, for up to three pairs of endings. The values are those of the pair with the highest work of separation less the cost of its two cuts, which is the potential's less what the bare slabs gain in DFT. Band edges are those of the unstrained bulk crystals in HSE06, plus any spin–orbit shift from r²SCAN in VASP, lined up by the atoms' potentials in each slab's middle, and followed to the interface along any field there.", "check_against_measurements": {"summary": "The barriers were compared with published measurements on 249 pairs, whatever face was measured and with a pair's two barriers related by its measured gap, and were 0.45 eV off for electrons and 0.53 for holes (root mean square), with the largest misses on wide gaps. Their differences between two substrates under one metal beat predicting none, though for electrons only narrowly without the gaps of over 5 eV, but those between two metals on one substrate didn't: they were 0.44 eV off against 0.38, though 70% of those measured at 0.2 eV or more had the right sign. The works were compared with those of 62 pairs, mostly from liquid drops on ceramics or glass and then raised by 28% (the median by which the solid metals' calculated surface energies exceed their liquids' measured surface tensions), and were 0.76 J/m² too high on average, most of all on nitrides, SiC and diamond, and their differences were worse than predicting none (1.04 against 0.54 J/m²). The dipole is unchecked. Where two metals' barriers were calculated to differ by 0.65 eV or more, the measured difference was typically a third of that, so a ranking of metals is the calculation's, and may not hold in real contacts. The 25 electron barriers that were calculated at 0.6 eV or less, with 1.5 eV or more for holes, were 0.5 eV too low on average. About a fifth of the library was added after this comparison: most of its magnets, ordered alloys and semimetals, every crystal of over 24 atoms, and those with Pr, Nd or a noble gas. Eleven electron barriers with those metals, seven of them Cr's, were then 0.77 eV off, or 0.43 without Cr on BN, which was 2.2 eV too low. Three more were stopped unfinished.", "properties": {"electron barrier": {"bar": "missed, with an error in a change of substrate of 0.63 eV, against a bar of 0.40 and 1.31 for predicting no change", "least_change_taken_as_resolved": "0.65 eV"}, "hole barrier": {"bar": "missed, with an error in a change of substrate of 0.80 eV, against a bar of 0.40 and 1.71 for predicting no change", "least_change_taken_as_resolved": "0.8 eV"}}, "failed": {"a barrier's change between two metals on one substrate": "an error of 0.44 eV, against a bar of 0.40 and 0.38 for predicting no change", "work of separation": "an error in a change of 1.04 J/m², against a bar of 0.45 and 0.54 for predicting no change"}}, "known_limit": "Against measurements of liquid metals on crystals with a gap, this method's works of separation did worse than predicting no change. They are those of ideal, clean faces, and can be many times the measured ones, above all on diamond, SiC and nitrides.", "warnings": ["The 4f electrons of Pr are held in the core, as for a trivalent atom, by pslibrary's PAW files with an added f projector that was set by agreement with VASP.", "In real KPrTe₂, 4f levels can lie inside this gap, which may then be narrower, and neither code has them.", "Nothing tests how far the two crystals would react in time, or whether this interface could be grown. Other faces, endings or oxygen contents can give very different values."], "substrate": {"formula": "KPrTe2", "space_group": "R-3m", "lattice_lengths_A": [4.626, 4.626, 24.361], "face": "(10-14)", "cells_in_the_ending": 1, "outer_planes_before_relaxing": "KPrTe₂, KPrTe₂ at 3.5 Å", "on_the_relaxed_bare_face": "each element's outermost atom lies at a depth of 0.0 Å for Te, 0.1 Å for K and 0.4 Å for Pr", "hse06_gap_eV": 1.6, "r2scan_rvv10_gap_without_spin_orbit_coupling_eV": 1.53, "spin_orbit_coupling_included": true, "bare_ionisation_energy_eV": 4.71, "bare_electron_affinity_eV": 3.11}, "film": {"formula": "Ta", "space_group": "Im-3m", "lattice_lengths_A": [3.294, 3.294, 3.294], "face": "(110)", "cells_in_the_ending": 1, "outer_planes_before_relaxing": "Ta, Ta at 2.3 Å", "note": "The lattice lengths are the unstrained crystal's, and the bare levels the strained film's.", "bare_work_function_eV": 4.99}, "fit": "6 cells of Ta(110) on 1 of KPrTe₂(10-14), with [1-10] along [1-210], in 45.0 Å² and 58 atoms; the film is strained by −0.7% and −1.6% in the plane and +1.4% along its normal", "values": {"electron_barrier_eV": 0.38, "hole_barrier_eV": 1.22, "work_of_separation_J_per_m2": 1.55, "shortest_distance_across_A": 2.84, "interface_dipole_eV": 1.5}, "standard_errors": {}, "definitions": {"electron_barrier_eV": "The substrate's conduction edge less the Fermi level.", "hole_barrier_eV": "The Fermi level less the substrate's valence edge.", "work_of_separation_J_per_m2": "The energy to part the interface into two relaxed slabs, with the film still strained.", "shortest_distance_across_A": "The shortest distance between an atom of the substrate and one of the film.", "interface_dipole_eV": "How far joining raises the film's levels against the substrate's, from where a common vacuum level puts them."}, "search": ["the learned potential PET-MAD, with D3's dispersion, relaxed 32 placings, and has a work of separation of 1.52 J/m² for this one", "KPrTe₂ ends, before relaxing and in one cell of its face, in KPrTe₂, KPrTe₂ at 3.5 Å", "the potential has no spin, and was given La in place of Pr"], "other_endings": [], "bonding": "shortest distance across 2.84 Å (Ta–Te, the film's atom first); contacts within 1.17 times their covalent radii and 0.7 Å of both atoms' shortest: Ta–Te 11.1 per nm² at 2.84–3.20 Å, Ta–Pr 2.2 per nm² at 3.02 Å, Ta–K 2.2 per nm² at 3.47 Å", "structure": {"cell_A": [[4.626, 0.0, 0.0], [0.0, 9.72, 0.0], [0.0, 0.0, 46.08]], "symbols": "Te K Pr Te Te K Pr Te Te K Pr Te Te K Pr Te Te K Pr Te Te K Pr Te Te K Pr Te Ta Ta Ta Ta Ta Ta Ta Ta Ta Ta Ta Ta Ta Ta Ta Ta Ta Ta Ta Ta Ta Ta Ta Ta Ta Ta Ta Ta Ta Ta", "substrate_atoms": 28, "positions_from_the_learned_potential_A": [[2.32, 8.75, 6.72], [0.01, 6.1, 6.89], [0.0, 1.12, 7.12], [2.31, 3.39, 7.04], [4.63, 1.26, 10.25], [2.31, 8.35, 10.26], [2.31, 3.52, 10.28], [4.62, 5.74, 10.41], [2.31, 3.55, 13.53], [0.0, 0.91, 13.66], [0.0, 5.77, 13.66], [2.31, 8.0, 13.8], [4.63, 5.75, 16.88], [2.31, 3.11, 17.01], [2.31, 7.97, 17.01], [0.0, 0.48, 17.15], [2.31, 7.95, 20.22], [0.0, 5.32, 20.36], [0.0, 0.46, 20.36], [2.31, 2.68, 20.49], [0.0, 0.48, 23.57], [2.32, 7.56, 23.71], [2.32, 2.74, 23.7], [0.0, 4.99, 24.02], [2.32, 2.46, 26.89], [0.0, 9.69, 26.84], [0.0, 4.63, 27.27], [2.32, 7.21, 27.73], [2.32, 5.69, 39.36], [2.32, 7.31, 37.11], [2.31, 5.69, 34.73], [2.31, 7.33, 32.31], [2.32, 5.63, 30.08], [0.01, 7.31, 39.36], [0.0, 8.93, 37.11], [0.0, 7.31, 34.73], [0.0, 8.9, 32.32], [0.01, 7.3, 29.93], [2.32, 8.93, 39.36], [2.32, 0.83, 37.11], [2.31, 8.93, 34.73], [2.31, 0.85, 32.34], [2.32, 8.99, 30.03], [0.01, 0.83, 39.36], [0.0, 2.45, 37.11], [0.0, 0.83, 34.73], [4.63, 2.43, 32.39], [4.63, 0.88, 30.18], [2.32, 2.45, 39.36], [2.32, 4.07, 37.11], [2.31, 2.45, 34.73], [2.31, 4.04, 32.37], [2.32, 2.47, 29.76], [0.01, 4.07, 39.36], [0.0, 5.69, 37.11], [0.0, 4.07, 34.73], [0.0, 5.73, 32.36], [0.01, 4.04, 30.23]], "relaxed_positions_A": [[2.32, 8.75, 6.72], [0.01, 6.1, 6.89], [0.0, 1.12, 7.12], [2.31, 3.39, 7.04], [4.63, 1.26, 10.25], [2.31, 8.35, 10.26], [2.31, 3.52, 10.28], [4.62, 5.74, 10.41], [2.31, 3.55, 13.53], [0.0, 0.91, 13.66], [0.0, 5.77, 13.66], [2.31, 8.0, 13.8], [4.63, 5.75, 16.88], [2.31, 3.11, 17.01], [2.31, 7.97, 17.01], [0.0, 0.48, 17.15], [2.31, 7.95, 20.22], [0.0, 5.32, 20.36], [0.0, 0.46, 20.36], [2.31, 2.68, 20.49], [0.0, 0.47, 23.52], [2.31, 7.54, 23.72], [2.31, 2.73, 23.7], [0.0, 4.95, 23.99], [2.32, 2.42, 26.85], [0.0, 9.66, 26.78], [0.0, 4.6, 27.27], [2.32, 7.17, 27.71], [2.32, 5.66, 39.35], [2.32, 7.28, 37.11], [2.32, 5.66, 34.72], [2.32, 7.29, 32.31], [2.32, 5.58, 30.06], [0.01, 7.28, 39.35], [0.0, 8.9, 37.11], [0.0, 7.28, 34.72], [0.0, 8.87, 32.32], [0.0, 7.28, 29.92], [2.32, 8.9, 39.35], [2.32, 0.8, 37.11], [2.32, 8.9, 34.72], [2.32, 0.85, 32.31], [2.32, 8.99, 30.02], [0.01, 0.8, 39.35], [0.0, 2.42, 37.11], [0.0, 0.8, 34.72], [4.63, 2.4, 32.38], [4.63, 0.82, 30.14], [2.32, 2.42, 39.35], [2.32, 4.04, 37.11], [2.32, 2.42, 34.72], [2.32, 4.0, 32.36], [2.32, 2.47, 29.74], [0.01, 4.04, 39.35], [0.0, 5.66, 37.11], [0.0, 4.04, 34.72], [0.0, 5.73, 32.35], [0.0, 4.04, 30.24]], "largest_force_eV_per_A": 0.023}, "run_times": ["structure search with the learned potential PET-MAD and D3 (58 atoms): 91 s on 16 vCPUs (AMD EPYC).", "r²SCAN+rVV10 potentials and edges of a bulk crystal in our DFT code (4 atoms): 7 s on 16 vCPUs (Intel Xeon).", "HSE06 band edges of a bulk crystal in our DFT code (4 atoms): 36 s on 16 vCPUs (AMD EPYC).", "r²SCAN+rVV10 relaxation of a slab in our DFT code, 3 runs (28 to 58 atoms): 34 to 218 s each on 16 vCPUs (AMD EPYC, Intel Xeon).", "r²SCAN+rVV10 single point of a slab in our DFT code, 3 runs (28 to 58 atoms): 28 to 173 s each on 16 vCPUs (AMD EPYC)."]}